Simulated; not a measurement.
{"film": "amorphous In–Ga oxide (In:Ga = 1:1)", "defect": "one added F", "series": "Added F atoms in amorphous In–Ga oxide (In:Ga = 1:1), from site to site", "method": "Plane-wave PAW DFT in our DFT code, at the one k-point (¼, ¼, ¼) and at the film's own fixed lattice. r²SCAN found the structures, with the middle of a smooth cutoff at 330 eV in the searches and then at 540 eV. HSE06, DD-PBE0 and HISS are single points at those structures, at 510 eV. DD-PBE0 has 1/ε∞ = 0.275 of exact exchange, by the film's calculated ε∞, and HISS is a double range-separated hybrid. An even number of electrons was relaxed without spin, and then tested for a lower magnetic state in r²SCAN, but not in the hybrids. \"HSE06, relaxed\" is no single point, but has each structure converged again in HSE06. At each charge DFT relaxed starting structures about the site. Where a first round of those gave a form of the wanted sort, with an even number of electrons, a learned potential proposed more. The lowest form of that sort was taken, which needn't be the lowest in the cell. Where hops were searched, it then settled, step by step, into any lower minimum that it reaches with its charge kept, either over less than 0.2 eV or, if that minimum is no hop away, by a way no higher than its lowest hop. The film wasn't annealed about it. Only the ion F⁻ was searched, between the film's atoms or in the place of an O that it pushes out. The first starts lay within about 3.5 Å of the chosen O, and were followed wherever they relaxed to. A hop moves the defect by over 1.5 Å, or changes which anions are bonded to each other. It keeps its charge all the way, and in r²SCAN has a barrier back of at least 0.15 eV. Ways on which the charge leaves for a band weren't aimed at, and don't count. A move of under 2.5 Å counts only if the ion both loses a metal and gains one. Changing places with an O was hardly searched. A hop may only cross the void that it's in, and leaving that can take several times as much, so the lowest doesn't show how mobile it is. A hop's barrier is r²SCAN's highest saddle over the start, with no zero-point energy or correction for images. Where it has several, those within 0.1 eV of that one were tested too, and some lower ones, as where its prefactor is large. Its rate adds the waiting time over any of them that lengthens the wait by a quarter or more in some method. An untested one may still be the slowest. A rate is along that one way, and counts no time in any minimum but the start. A hop's end may fall further. A single hop may be undone, so these aren't the activation energies of diffusion. Climbing-image nudged elastic bands (NEBs) ran towards the likeliest neighbouring minima. A saddle was sought at each hump, and any that converged was relaxed down both sides, until saddles, or NEBs with no hump, joined the two ends, or a few rounds had run. The lowest hops found are given, with each sort of end in turn. Rates are from harmonic transition-state theory with quantum modes and no thermal expansion, times Skodje and Truhlar's tunnelling factor for a parabolic barrier. A prefactor is one saddle's rate divided by exp(−barrier/kT), so it includes the zero-point energy, which the barrier leaves out. Every method's rate has r²SCAN's prefactor, in which any other mode within 15 cm⁻¹ of zero counts as 15. The modes are the whole cell's, at the lower cutoff. Structures and charges are r²SCAN's. A way that was still unjoined after a few rounds of NEBs was dropped, unless those put it under every joined hop, in which case more were run. In, Ga and Zn count as bonded to O, F or N within 2.65, 2.35 and 2.5 Å, and to Cl within 0.35 more. Two anions are bonded within 2.1 Å, or 2.3 with Cl. A metal's count of O leaves out an added O₂. Its bond to O is broken or made if it passes that length by 0.15 Å on both sides.", "film's_making": "The film is modelled by 8 cubic, periodic and stoichiometric cells of 180 atoms, with no surface and no hydrogen of their own. A learned potential cooled each from a melt, at 10 K/ps from 1,900 to 700 K, at no pressure. r²SCAN relaxed the cells to zero pressure, though a cube keeps a shear stress of about 1 GPa, and aged them: it put a vacancy (neutral, and +2) or a proton at each O, or a hydride beside each metal atom, relaxed, undid that and relaxed again, and kept any form that was over 0.04 eV lower with no O–O or metal–metal bond. A wider search can still find lower ones. A sputtered or ALD film isn't made so, and its structure may differ.", "known_errors": "At 14 sites of seven such defects in two compositions, r²SCAN's search was repeated with about twice the starts and paths. Two, of F and Cl in an O's place, found lower starts and hadn't ended. Of the others' 14 lowest barriers, eight stayed within 0.05 eV, and six fell, by 3 to 23%, so a lower hop is often missed. Converged again in cells four times as large, in r²SCAN at the lower cutoff, 13 barriers moved by 0.06 eV (root mean square; 4% of their mean), and one of them by about 20%. Another, which moves 26 atoms, didn't converge there. At the same structures, 94 r²SCAN barriers, none of them O₂'s, differed in VASP by 0.05 eV (root mean square; 4% of their mean), and the oxide ion's by 9%. Against the RPA at the same structures, 131 barriers of F, Cl, N₂ and the oxide ion differed by 8% in r²SCAN, 4% in HSE06, 5% in DD-PBE0 and 14% in HISS (root mean squares, over their mean of 1.3 eV). These defects' prefactors weren't tested, and nor was the harmonic approximation.", "lab_check": "We know of no measured barrier or rate that is surely this defect's, so these values are unchecked.", "cell": {"atoms": "In36 Ga36 O108", "side_Å": 13.31, "film's_density_g/cm³": 6.02}, "site": "cell 4, site 163, an O that was chosen at random, apart from its cell's others", "charges": [{"charge": "−1", "start": {"it_is": "a fluoride ion", "its_anions": [{"atom": "F", "its_metals_(and_how_many_O_each_has)": "In at 2.21 Å (5 O), In at 2.32 Å (6 O), In at 2.39 Å (5 O)", "Bader_charge_e": -0.81}]}, "search": "21 relaxations at neighbouring places, 25 NEBs and 15 saddles, some of which may be the same", "hops": [{"hop": "F moves to another place", "its_move_Å": 1.75, "its_metals": {"kept": "In2", "lost": "In", "gained": "InGa"}, "saddles_on_the_way": 1, "film's_change": {"furthest_move": "F by 1.75 Å", "move_over_0.5_Å": "1 F and 2 O", "bonds_broken": "2 In–O", "bonds_made": "1 In–O"}, "saddle": {"its_unstable_mode_moves_most": "F", "its_anions": [{"atom": "F", "its_metals_(and_how_many_O_each_has)": "In at 2.09 Å (5 O), In at 2.27 Å (6 O)", "Bader_charge_e": -0.82}], "atoms_within_3.5_Å_of_the_moving_F_xyz": "F 0.00 0.00 0.00; In 0.67 -0.60 1.88; In -0.97 0.95 -1.81; O -0.63 -1.18 -1.99; O -0.74 2.31 -0.18; O 2.22 -1.36 0.62; O -1.17 0.22 2.59; O 1.76 1.16 1.94; In 1.30 2.54 0.47; In -1.35 -2.57 -0.43; O -0.76 -2.35 1.61; Ga 3.04 -0.30 -0.61; In -1.74 2.09 1.85; O 2.92 1.51 -0.68; O 0.84 1.64 -2.89; O 2.39 -1.03 -2.28; Ga 0.95 -2.27 -2.43; O 0.69 -3.30 -0.91", "imaginary_wavenumber_cm⁻¹": 103}, "end": {"it_is": "a fluoride ion", "its_anions": [{"atom": "F", "its_metals_(and_how_many_O_each_has)": "In at 2.27 Å (5 O), Ga at 2.31 Å (4 O), In at 2.32 Å (5 O), In at 2.39 Å (6 O)", "Bader_charge_e": -0.82}]}, "end_over_the_start_eV": {"r²SCAN": 0.49, "HSE06": 0.56, "DD-PBE0": 0.57, "HISS": 0.67, "HSE06, relaxed": 0.55}, "barrier_eV": {"r²SCAN": 0.66, "HSE06": 0.72, "DD-PBE0": 0.74, "HISS": 0.83, "HSE06, relaxed": 0.72}, "barrier's_range_across_methods": {"eV": 0.16, "percent_of_their_mean": 22}, "zero-point_change_eV": -0.03, "rates": {"100 °C": {"prefactor_THz": 17.0, "log10_of_the_rate_per_second": {"r²SCAN": 4.3, "HSE06": 3.5, "DD-PBE0": 3.3, "HISS": 2.1, "HSE06, relaxed": 3.5}, "range_in_decades": 2.2}, "250 °C": {"prefactor_THz": 16.0, "log10_of_the_rate_per_second": {"r²SCAN": 6.8, "HSE06": 6.3, "DD-PBE0": 6.1, "HISS": 5.2, "HSE06, relaxed": 6.3}, "range_in_decades": 1.6}, "400 °C": {"prefactor_THz": 15.0, "log10_of_the_rate_per_second": {"r²SCAN": 8.2, "HSE06": 7.8, "DD-PBE0": 7.7, "HISS": 7.0, "HSE06, relaxed": 7.8}, "range_in_decades": 1.2}}}, {"hop": "F moves to another place", "its_move_Å": 5.21, "its_metals": {"kept": "none", "lost": "In3", "gained": "In3"}, "saddles_on_the_way": 1, "film's_change": {"furthest_move": "F by 5.21 Å", "move_over_0.5_Å": "1 F, 4 O, 1 In and 1 Ga", "bonds_broken": "7 In–O and 3 Ga–O", "bonds_made": "4 In–O and 1 Ga–O"}, "saddle": {"its_unstable_mode_moves_most": "F", "its_anions": [{"atom": "F", "its_metals_(and_how_many_O_each_has)": "Ga at 2.05 Å (4 O), In at 2.13 Å (5 O)", "Bader_charge_e": -0.81}], "atoms_within_3.5_Å_of_the_moving_F_xyz": "F 0.00 0.00 0.00; Ga -0.60 1.72 -0.94; In 1.25 -0.43 1.67; O 0.26 -2.12 -1.17; O -0.05 2.41 0.72; O -1.94 0.51 -1.72; O -0.60 0.15 2.58; O 0.55 1.17 -2.36; In -0.39 -0.79 -2.65; In -1.14 -2.52 0.43; O 0.29 -2.34 1.93; In 2.36 -1.81 -1.28; O 2.60 1.15 1.55; In -1.58 1.90 2.24; Ga -3.31 0.03 -0.53; O 2.95 -1.47 0.72; O -3.15 1.23 0.85", "imaginary_wavenumber_cm⁻¹": 74}, "end": {"it_is": "a fluoride ion", "its_anions": [{"atom": "F", "its_metals_(and_how_many_O_each_has)": "In at 2.10 Å (5 O), In at 2.46 Å (5 O), In at 2.51 Å (6 O)", "Bader_charge_e": -0.81}]}, "end_over_the_start_eV": {"r²SCAN": 0.51, "HSE06": 0.48, "DD-PBE0": 0.47, "HISS": 0.44, "HSE06, relaxed": 0.48}, "barrier_eV": {"r²SCAN": 1.6, "HSE06": 1.51, "DD-PBE0": 1.5, "HISS": 1.45, "HSE06, relaxed": 1.5}, "barrier's_range_across_methods": {"eV": 0.15, "percent_of_their_mean": 10}, "zero-point_change_eV": 0.02, "rates": {"100 °C": {"prefactor_THz": 83.0, "log10_of_the_rate_per_second": {"r²SCAN": -7.6, "HSE06": -6.5, "DD-PBE0": -6.4, "HISS": -5.6, "HSE06, relaxed": -6.4}, "range_in_decades": 2.0}, "250 °C": {"prefactor_THz": 110.0, "log10_of_the_rate_per_second": {"r²SCAN": -1.3, "HSE06": -0.5, "DD-PBE0": -0.4, "HISS": 0.1, "HSE06, relaxed": -0.4}, "range_in_decades": 1.4}, "400 °C": {"prefactor_THz": 120.0, "log10_of_the_rate_per_second": {"r²SCAN": 2.1, "HSE06": 2.8, "DD-PBE0": 2.8, "HISS": 3.3, "HSE06, relaxed": 2.8}, "range_in_decades": 1.1}}}], "barriers_of_the_other_hops_that_were_found,_in_r²SCAN_at_the_lower_cutoff_eV": [1.79, 2.07, 2.42]}], "note_on_the_runs": "A run of rough relaxations has up to four, with the time of all and the steps of the longest.", "run_times": ["rough r²SCAN relaxations of a search, in our DFT code, 6 runs (181 atoms): 244 to 2,459 s each on 4 vCPUs (AMD EPYC, Intel Xeon).", "rough r²SCAN bands, with their saddles and descents, in our DFT code, 25 runs (181 atoms): 480 to 6,022 s each on 4 vCPUs (AMD EPYC, AMD EPYC 9755, Intel Xeon).", "r²SCAN saddle search and single point, in our DFT code, 2 runs (181 atoms): 342 to 363 s each on 8 vCPUs (AMD EPYC 9755).", "single points in HSE06, DD-PBE0, HISS, with the search for lower states, in our DFT code, 4 runs (181 atoms): 41 to 92 s each on one H100.", "HSE06 saddle search and single point, in our DFT code, 2 runs (181 atoms): 30 to 40 s each on one H100.", "r²SCAN relaxation and single point, in our DFT code, 2 runs (181 atoms): 195 to 287 s each on 8 vCPUs (AMD EPYC, AMD EPYC 9755).", "HSE06 relaxation and single point, in our DFT code, 2 runs (181 atoms): 23 to 27 s each on one H100.", "the whole cell's rough r²SCAN force constants, by finite differences, in our DFT code, 3 runs (181 atoms): 235 to 236 s each on one H100."]}